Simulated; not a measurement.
{"series": "Reactions of CoCp(CO) at models of a dielectric's sites", "what_changes": "the site", "about": "These values are gathered from the members' own records, and the series may have further members that aren't given here. A pair of members is compared in the methods that have both. The methods disagree on it if two put it in opposite orders, each by more than any stated margin, and it's otherwise too close to tell if one is within that margin. Signs are counted likewise. A percentage is null where the mean size is within the margin. Agreement between methods doesn't show that they're right.", "quantities": [{"quantity": "the reaction's enthalpy at 298 K, in kJ/mol", "methods_and_checks": ["Single points in def2-TZVPD in PySCF, on ωB97X-D3(BJ) structures (or in a few cases ωB97X-V's) that the learned potential OrbMol-v2 proposed, with harmonic thermal terms. Each is one reaction of free molecules in the gas, which was listed by rule, and the pair may react faster in another way. Against measurements on small molecules, ωB97M-V missed three of our five marks. Its reaction enthalpies are off by 7 kJ/mol on average (8%) in 27 cases with no transition metal, which passed, and by 20 (24%) in 14 with one, which missed. Its 16 rates of abstraction are off threefold on average, which passed. Its 12 other rates are off twentyfold, and their changes between like cases by 106%, which missed. The worst are its only two of transition metals: Ti(NMe2)4 with NH3 is ten million times too slow, for no known reason, and Fe(CO)4 with H2, which changes spin, 20,000 times too fast. Its 20 activation energies are off by 7 kJ/mol (42%), which missed. In that order CCSD(T), which lacks that Ti case, is off by 6%, 16%, elevenfold, eightfold and 21%. Four more cases have no calculated rate. Nearly all the rates are of silanes and germanes, and none is of Mo, W, Ru, Rh or Ir, nor of an exchange between centres, a silylation, an addition to an oxo or a transfer of O. The second reactant is a small molecule that stands for one site of a surface, and its other groups only cap the bonds that would go on into the solid. It's free in the gas, so it lacks the solid's stiffness, crowding and neighbouring sites, and a cap that bends round and binds can set a value or a trend. Each molecule is taken as a monomer, though some dimerise, as many of Al's do. No site's model was checked against a measurement on a surface. So a small difference between two sites may be chance."], "members": [{"member": "a geminal silanol (silica, as Si(OH)2(OSiH3)2), at its H–OSi(OH)(OSiH3)2: CoCp(CO) + Si(OH)2(OSiH3)2 → CoH(OSi(OH)(OSiH3)2)Cp(CO) (Cp is cyclopentadienyl, C5H5) (CoCp(CO) as a triplet)", "note": "CoCp(CO) is a fragment of the precursor CoCp(CO)2, and the cost of making it is left out. Its own record has doubts.", "ωB97M-V": 7.5, "PW6B95-D3(BJ)": 17.2, "PBE0-D3(BJ)": 24.3, "r²SCAN-D4": -30.9}, {"member": "a hydride (silica, as SiH(OSiH3)3), at its H–Si(OSiH3)3: CoCp(CO) + SiH(OSiH3)3 → CoH(Si(OSiH3)3)Cp(CO) (Cp is cyclopentadienyl, C5H5) (CoCp(CO) as a triplet)", "note": "CoCp(CO) is a fragment of the precursor CoCp(CO)2, and the cost of making it is left out. Its own record has doubts.", "ωB97M-V": -82.0, "PW6B95-D3(BJ)": -72.5, "PBE0-D3(BJ)": -83.0, "r²SCAN-D4": -133.1}, {"member": "a hydroperoxide (silica, as Si(OOH)(OSiH3)3), at its H–OOSi(OSiH3)3: CoCp(CO) + Si(OOH)(OSiH3)3 → CoH(OOSi(OSiH3)3)Cp(CO) (Cp is cyclopentadienyl, C5H5) (CoCp(CO) as a triplet)", "note": "CoCp(CO) is a fragment of the precursor CoCp(CO)2, and the cost of making it is left out. Its own record has doubts.", "ωB97M-V": -14.8, "PW6B95-D3(BJ)": -4.4, "PBE0-D3(BJ)": 2.6, "r²SCAN-D4": -63.2}, {"member": "a lone silanol (silica, as Si(OH)(OSiH3)3), at its H–OSi(OSiH3)3: CoCp(CO) + Si(OH)(OSiH3)3 → CoH(OSi(OSiH3)3)Cp(CO) (Cp is cyclopentadienyl, C5H5) (CoCp(CO) as a triplet)", "note": "CoCp(CO) is a fragment of the precursor CoCp(CO)2, and the cost of making it is left out. Its own record has doubts.", "ωB97M-V": 5.4, "PW6B95-D3(BJ)": 14.9, "PBE0-D3(BJ)": 22.0, "r²SCAN-D4": -32.8}, {"member": "a lone silanol, in its smallest model (silica, as SiH3OH), at its H–OSiH3: CoCp(CO) + SiH3OH → CoH(OSiH3)Cp(CO) (Cp is cyclopentadienyl, C5H5) (CoCp(CO) as a triplet)", "note": "CoCp(CO) is a fragment of the precursor CoCp(CO)2, and the cost of making it is left out. Its own record has doubts.", "ωB97M-V": 26.1, "PW6B95-D3(BJ)": 36.8, "PBE0-D3(BJ)": 39.2, "r²SCAN-D4": -19.7}, {"member": "a pair of neighbouring silanols (silica, as HOSiH2OSiH2OH), at its H–OSiH2OSiH2OH: CoCp(CO) + HOSiH2OSiH2OH → CoH(OSiH2OSiH2OH)Cp(CO) (Cp is cyclopentadienyl, C5H5) (CoCp(CO) as a triplet)", "note": "CoCp(CO) is a fragment of the precursor CoCp(CO)2, and the cost of making it is left out. Its own record has doubts.", "ωB97M-V": 5.8, "PW6B95-D3(BJ)": 16.9, "PBE0-D3(BJ)": 20.1, "r²SCAN-D4": -35.1}, {"member": "a phenolic hydroxyl (an oxidised carbon mask, or a resist, as C6H5OH), at its H–OC6H5: CoCp(CO) + C6H5OH → CoH(OC6H5)Cp(CO) (Cp is cyclopentadienyl, C5H5) (CoCp(CO) as a triplet)", "note": "CoCp(CO) is a fragment of the precursor CoCp(CO)2, and the cost of making it is left out. Its own record has doubts.", "ωB97M-V": 25.2, "PW6B95-D3(BJ)": 34.4, "PBE0-D3(BJ)": 36.3, "r²SCAN-D4": -24.7}, {"member": "a silanol beside a fluoride (silica, as SiF(OH)(OSiH3)2), at its H–OSiF(OSiH3)2: CoCp(CO) + SiF(OH)(OSiH3)2 → CoH(OSiF(OSiH3)2)Cp(CO) (Cp is cyclopentadienyl, C5H5) (CoCp(CO) as a triplet)", "note": "CoCp(CO) is a fragment of the precursor CoCp(CO)2, and the cost of making it is left out. Its own record has doubts.", "ωB97M-V": 2.6, "PW6B95-D3(BJ)": 12.5, "PBE0-D3(BJ)": 19.7, "r²SCAN-D4": -36.0}, {"member": "a silanol beside a methyl (a low-k SiOCH, as Si(OH)(CH3)(OSiH3)2), at its H–OSi(CH3)(OSiH3)2: CoCp(CO) + Si(OH)(CH3)(OSiH3)2 → CoH(OSi(CH3)(OSiH3)2)Cp(CO) (Cp is cyclopentadienyl, C5H5) (CoCp(CO) as a triplet)", "note": "CoCp(CO) is a fragment of the precursor CoCp(CO)2, and the cost of making it is left out. Its own record has doubts.", "ωB97M-V": 10.9, "PW6B95-D3(BJ)": 20.6, "PBE0-D3(BJ)": 26.5, "r²SCAN-D4": -31.6}, {"member": "a silanol on nitride (silicon nitride, as Si(OH)(NH2)3), at its H–OSi(NH2)3: CoCp(CO) + Si(OH)(NH2)3 → CoH(OSi(NH2)3)Cp(CO) (Cp is cyclopentadienyl, C5H5) (CoCp(CO) as a triplet)", "note": "CoCp(CO) is a fragment of the precursor CoCp(CO)2, and the cost of making it is left out. Its own record has doubts.", "ωB97M-V": 37.5, "PW6B95-D3(BJ)": 48.5, "PBE0-D3(BJ)": 51.1, "r²SCAN-D4": -8.1}, {"member": "a silazane ring of two Si (silicon nitride, as cyclo[NHSiH2NHSiH2]), at its H–cyclo[NSiH2NHSiH2]: CoCp(CO) + cyclo[NHSiH2NHSiH2] → CoH(cyclo[NSiH2NHSiH2])Cp(CO) (Cp is cyclopentadienyl, C5H5) (CoCp(CO) as a triplet)", "note": "CoCp(CO) is a fragment of the precursor CoCp(CO)2, and the cost of making it is left out. Its own record has doubts.", "ωB97M-V": 42.0, "PW6B95-D3(BJ)": 52.1, "PBE0-D3(BJ)": 47.9, "r²SCAN-D4": -5.7}, {"member": "an amino group (silicon nitride, as Si(NH2)4), at its H–NHSi(NH2)3: CoCp(CO) + Si(NH2)4 → CoH(NHSi(NH2)3)Cp(CO) (Cp is cyclopentadienyl, C5H5) (CoCp(CO) as a triplet)", "note": "CoCp(CO) is a fragment of the precursor CoCp(CO)2, and the cost of making it is left out. Its own record has doubts.", "ωB97M-V": 58.7, "PW6B95-D3(BJ)": 67.5, "PBE0-D3(BJ)": 66.8, "r²SCAN-D4": 12.5}, {"member": "an amino group on oxide (silicon oxynitride, as Si(NH2)(OSiH3)3), at its H–NHSi(OSiH3)3: CoCp(CO) + Si(NH2)(OSiH3)3 → CoH(NHSi(OSiH3)3)Cp(CO) (Cp is cyclopentadienyl, C5H5) (CoCp(CO) as a triplet)", "note": "CoCp(CO) is a fragment of the precursor CoCp(CO)2, and the cost of making it is left out. Its own record has doubts.", "ωB97M-V": 32.4, "PW6B95-D3(BJ)": 40.3, "PBE0-D3(BJ)": 43.1, "r²SCAN-D4": -9.7}, {"member": "an imide bridge (silicon nitride, as SiH3NHSiH3), at its H–N(SiH3)2: CoCp(CO) + SiH3NHSiH3 → CoH(N(SiH3)2)Cp(CO) (Cp is cyclopentadienyl, C5H5) (CoCp(CO) as a triplet)", "note": "CoCp(CO) is a fragment of the precursor CoCp(CO)2, and the cost of making it is left out. Its own record has doubts.", "ωB97M-V": 25.8, "PW6B95-D3(BJ)": 34.9, "PBE0-D3(BJ)": 33.3, "r²SCAN-D4": -20.8}, {"member": "an oxygen vacancy, which is an Si–Si bond (silica, as Si(OH)3(Si(OH)3)), at its Si–Si(OH)3: CoCp(CO) + Si(OH)3(Si(OH)3) → Co(Si(OH)3)2Cp(CO) (Cp is cyclopentadienyl, C5H5) (CoCp(CO) as a triplet)", "note": "CoCp(CO) is a fragment of the precursor CoCp(CO)2, and the cost of making it is left out. Its own record has doubts.", "ωB97M-V": -164.4, "PW6B95-D3(BJ)": -148.0, "PBE0-D3(BJ)": -155.2, "r²SCAN-D4": -216.0}, {"member": "boron's hydroxyl (silica, as B(OH)(OSiH3)2), at its H–OB(OSiH3)2: CoCp(CO) + B(OH)(OSiH3)2 → CoH(OB(OSiH3)2)Cp(CO) (Cp is cyclopentadienyl, C5H5) (CoCp(CO) as a triplet)", "note": "CoCp(CO) is a fragment of the precursor CoCp(CO)2, and the cost of making it is left out. Its own record has doubts.", "ωB97M-V": 19.6, "PW6B95-D3(BJ)": 31.6, "PBE0-D3(BJ)": 35.2, "r²SCAN-D4": -25.8}], "agreement": {"margin": 4.0, "all methods": {"on_each_member's_sign": {"agree": 3, "disagree": 12, "too_close_to_tell": 1}, "on_each_pair's_order": {"agree": 102, "disagree": 0, "too_close_to_tell": 18}}, "PW6B95-D3(BJ) against ωB97M-V": {"on_each_member's_sign": {"agree": 15, "disagree": 0, "too_close_to_tell": 1}, "on_each_pair's_order": {"agree": 106, "disagree": 0, "too_close_to_tell": 14}, "mean_difference": 10.3, "mean_absolute_difference_as_percent_of_the_mean_size": 29.4, "mean_absolute_difference_in_changes_between_members_as_percent_of_their_mean_size": 3.6}, "PBE0-D3(BJ) against ωB97M-V": {"on_each_member's_sign": {"agree": 14, "disagree": 0, "too_close_to_tell": 2}, "on_each_pair's_order": {"agree": 106, "disagree": 0, "too_close_to_tell": 14}, "mean_difference": 12.0, "mean_absolute_difference_as_percent_of_the_mean_size": 34.5, "mean_absolute_difference_in_changes_between_members_as_percent_of_their_mean_size": 11.1}, "r²SCAN-D4 against ωB97M-V": {"on_each_member's_sign": {"agree": 4, "disagree": 11, "too_close_to_tell": 1}, "on_each_pair's_order": {"agree": 105, "disagree": 0, "too_close_to_tell": 15}, "mean_difference": -44.9, "mean_absolute_difference_as_percent_of_the_mean_size": 128.2, "mean_absolute_difference_in_changes_between_members_as_percent_of_their_mean_size": 10.2}}}, {"quantity": "the enthalpy of the fastest path's highest saddle over the free reactants at 298 K, in kJ/mol", "methods_and_checks": ["Single points in def2-TZVPD in PySCF, on ωB97X-D3(BJ) structures (or in a few cases ωB97X-V's) that the learned potential OrbMol-v2 proposed, with harmonic thermal terms. Each is one reaction of free molecules in the gas, which was listed by rule, and the pair may react faster in another way. Against measurements on small molecules, ωB97M-V missed three of our five marks. Its reaction enthalpies are off by 7 kJ/mol on average (8%) in 27 cases with no transition metal, which passed, and by 20 (24%) in 14 with one, which missed. Its 16 rates of abstraction are off threefold on average, which passed. Its 12 other rates are off twentyfold, and their changes between like cases by 106%, which missed. The worst are its only two of transition metals: Ti(NMe2)4 with NH3 is ten million times too slow, for no known reason, and Fe(CO)4 with H2, which changes spin, 20,000 times too fast. Its 20 activation energies are off by 7 kJ/mol (42%), which missed. In that order CCSD(T), which lacks that Ti case, is off by 6%, 16%, elevenfold, eightfold and 21%. Four more cases have no calculated rate. Nearly all the rates are of silanes and germanes, and none is of Mo, W, Ru, Rh or Ir, nor of an exchange between centres, a silylation, an addition to an oxo or a transfer of O. The second reactant is a small molecule that stands for one site of a surface, and its other groups only cap the bonds that would go on into the solid. It's free in the gas, so it lacks the solid's stiffness, crowding and neighbouring sites, and a cap that bends round and binds can set a value or a trend. Each molecule is taken as a monomer, though some dimerise, as many of Al's do. No site's model was checked against a measurement on a surface. So a small difference between two sites may be chance."], "members": [{"member": "a geminal silanol (silica, as Si(OH)2(OSiH3)2), at its H–OSi(OH)(OSiH3)2: CoCp(CO) + Si(OH)2(OSiH3)2 → CoH(OSi(OH)(OSiH3)2)Cp(CO) (Cp is cyclopentadienyl, C5H5) (CoCp(CO) as a triplet)", "note": "CoCp(CO) is a fragment of the precursor CoCp(CO)2, and the cost of making it is left out. Its own record has doubts.", "ωB97M-V": 83.0, "PW6B95-D3(BJ)": 86.8, "PBE0-D3(BJ)": 87.4, "r²SCAN-D4": 29.2}, {"member": "a hydroperoxide (silica, as Si(OOH)(OSiH3)3), at its H–OOSi(OSiH3)3: CoCp(CO) + Si(OOH)(OSiH3)3 → CoH(OOSi(OSiH3)3)Cp(CO) (Cp is cyclopentadienyl, C5H5) (CoCp(CO) as a triplet)", "note": "CoCp(CO) is a fragment of the precursor CoCp(CO)2, and the cost of making it is left out. Its own record has doubts.", "ωB97M-V": 63.5, "PW6B95-D3(BJ)": 66.1, "PBE0-D3(BJ)": 67.0, "r²SCAN-D4": 4.1}, {"member": "a lone silanol (silica, as Si(OH)(OSiH3)3), at its H–OSi(OSiH3)3: CoCp(CO) + Si(OH)(OSiH3)3 → CoH(OSi(OSiH3)3)Cp(CO) (Cp is cyclopentadienyl, C5H5) (CoCp(CO) as a triplet)", "note": "CoCp(CO) is a fragment of the precursor CoCp(CO)2, and the cost of making it is left out. Its own record has doubts.", "ωB97M-V": 81.7, "PW6B95-D3(BJ)": 84.0, "PBE0-D3(BJ)": 85.6, "r²SCAN-D4": 27.2}, {"member": "a lone silanol, in its smallest model (silica, as SiH3OH), at its H–OSiH3: CoCp(CO) + SiH3OH → CoH(OSiH3)Cp(CO) (Cp is cyclopentadienyl, C5H5) (CoCp(CO) as a triplet)", "note": "CoCp(CO) is a fragment of the precursor CoCp(CO)2, and the cost of making it is left out. Its own record has doubts.", "ωB97M-V": 95.0, "PW6B95-D3(BJ)": 99.4, "PBE0-D3(BJ)": 97.1, "r²SCAN-D4": 36.6}, {"member": "a pair of neighbouring silanols (silica, as HOSiH2OSiH2OH), at its H–OSiH2OSiH2OH: CoCp(CO) + HOSiH2OSiH2OH → CoH(OSiH2OSiH2OH)Cp(CO) (Cp is cyclopentadienyl, C5H5) (CoCp(CO) as a triplet)", "note": "CoCp(CO) is a fragment of the precursor CoCp(CO)2, and the cost of making it is left out. The proton passes straight from the first OH. Its own record has other doubts.", "ωB97M-V": 80.4, "PW6B95-D3(BJ)": 83.5, "PBE0-D3(BJ)": 84.1, "r²SCAN-D4": 26.0}, {"member": "a phenolic hydroxyl (an oxidised carbon mask, or a resist, as C6H5OH), at its H–OC6H5: CoCp(CO) + C6H5OH → CoH(OC6H5)Cp(CO) (Cp is cyclopentadienyl, C5H5) (CoCp(CO) as a triplet)", "note": "CoCp(CO) is a fragment of the precursor CoCp(CO)2, and the cost of making it is left out. Its own record has doubts.", "ωB97M-V": 93.2, "PW6B95-D3(BJ)": 97.9, "PBE0-D3(BJ)": 95.5, "r²SCAN-D4": 33.4}, {"member": "a silanol beside a fluoride (silica, as SiF(OH)(OSiH3)2), at its H–OSiF(OSiH3)2: CoCp(CO) + SiF(OH)(OSiH3)2 → CoH(OSiF(OSiH3)2)Cp(CO) (Cp is cyclopentadienyl, C5H5) (CoCp(CO) as a triplet)", "note": "CoCp(CO) is a fragment of the precursor CoCp(CO)2, and the cost of making it is left out. Its own record has doubts.", "ωB97M-V": 82.9, "PW6B95-D3(BJ)": 85.2, "PBE0-D3(BJ)": 86.6, "r²SCAN-D4": 28.4}, {"member": "a silanol beside a methyl (a low-k SiOCH, as Si(OH)(CH3)(OSiH3)2), at its H–OSi(CH3)(OSiH3)2: CoCp(CO) + Si(OH)(CH3)(OSiH3)2 → CoH(OSi(CH3)(OSiH3)2)Cp(CO) (Cp is cyclopentadienyl, C5H5) (CoCp(CO) as a triplet)", "note": "CoCp(CO) is a fragment of the precursor CoCp(CO)2, and the cost of making it is left out. Its own record has doubts.", "ωB97M-V": 81.4, "PW6B95-D3(BJ)": 83.8, "PBE0-D3(BJ)": 85.2, "r²SCAN-D4": 26.2}, {"member": "a silanol on nitride (silicon nitride, as Si(OH)(NH2)3), at its H–OSi(NH2)3: CoCp(CO) + Si(OH)(NH2)3 → CoH(OSi(NH2)3)Cp(CO) (Cp is cyclopentadienyl, C5H5) (CoCp(CO) as a triplet)", "note": "CoCp(CO) is a fragment of the precursor CoCp(CO)2, and the cost of making it is left out. Its own record has doubts.", "ωB97M-V": 97.1, "PW6B95-D3(BJ)": 101.8, "PBE0-D3(BJ)": 101.2, "r²SCAN-D4": 40.4}, {"member": "a silazane ring of two Si (silicon nitride, as cyclo[NHSiH2NHSiH2]), at its H–cyclo[NSiH2NHSiH2]: CoCp(CO) + cyclo[NHSiH2NHSiH2] → CoH(cyclo[NSiH2NHSiH2])Cp(CO) (Cp is cyclopentadienyl, C5H5) (CoCp(CO) as a triplet)", "note": "CoCp(CO) is a fragment of the precursor CoCp(CO)2, and the cost of making it is left out. Its own record has doubts.", "ωB97M-V": 81.9, "PW6B95-D3(BJ)": 85.8, "PBE0-D3(BJ)": 79.4, "r²SCAN-D4": 24.4}, {"member": "an amino group (silicon nitride, as Si(NH2)4), at its H–NHSi(NH2)3: CoCp(CO) + Si(NH2)4 → CoH(NHSi(NH2)3)Cp(CO) (Cp is cyclopentadienyl, C5H5) (CoCp(CO) as a triplet)", "note": "CoCp(CO) is a fragment of the precursor CoCp(CO)2, and the cost of making it is left out. Its own record has doubts.", "ωB97M-V": 95.1, "PW6B95-D3(BJ)": 101.1, "PBE0-D3(BJ)": 95.8, "r²SCAN-D4": 38.7}, {"member": "an amino group on oxide (silicon oxynitride, as Si(NH2)(OSiH3)3), at its H–NHSi(OSiH3)3: CoCp(CO) + Si(NH2)(OSiH3)3 → CoH(NHSi(OSiH3)3)Cp(CO) (Cp is cyclopentadienyl, C5H5) (CoCp(CO) as a triplet)", "note": "CoCp(CO) is a fragment of the precursor CoCp(CO)2, and the cost of making it is left out. Its own record has doubts.", "ωB97M-V": 76.3, "PW6B95-D3(BJ)": 78.3, "PBE0-D3(BJ)": 76.3, "r²SCAN-D4": 22.5}, {"member": "an imide bridge (silicon nitride, as SiH3NHSiH3), at its H–N(SiH3)2: CoCp(CO) + SiH3NHSiH3 → CoH(N(SiH3)2)Cp(CO) (Cp is cyclopentadienyl, C5H5) (CoCp(CO) as a triplet)", "note": "CoCp(CO) is a fragment of the precursor CoCp(CO)2, and the cost of making it is left out. Its own record has doubts.", "ωB97M-V": 79.6, "PW6B95-D3(BJ)": 82.7, "PBE0-D3(BJ)": 77.9, "r²SCAN-D4": 22.5}, {"member": "boron's hydroxyl (silica, as B(OH)(OSiH3)2), at its H–OB(OSiH3)2: CoCp(CO) + B(OH)(OSiH3)2 → CoH(OB(OSiH3)2)Cp(CO) (Cp is cyclopentadienyl, C5H5) (CoCp(CO) as a triplet)", "note": "CoCp(CO) is a fragment of the precursor CoCp(CO)2, and the cost of making it is left out. Its own record has doubts.", "ωB97M-V": 94.8, "PW6B95-D3(BJ)": 100.9, "PBE0-D3(BJ)": 99.8, "r²SCAN-D4": 41.3}], "agreement": {"margin": 4.0, "all methods": {"on_each_member's_sign": {"agree": 14, "disagree": 0}, "on_each_pair's_order": {"agree": 56, "disagree": 0, "too_close_to_tell": 35}}, "PW6B95-D3(BJ) against ωB97M-V": {"on_each_member's_sign": {"agree": 14, "disagree": 0}, "on_each_pair's_order": {"agree": 59, "disagree": 0, "too_close_to_tell": 32}, "mean_difference": 3.67, "mean_absolute_difference_as_percent_of_the_mean_size": 4.3, "mean_absolute_difference_in_changes_between_members_as_percent_of_their_mean_size": 15.2}, "PBE0-D3(BJ) against ωB97M-V": {"on_each_member's_sign": {"agree": 14, "disagree": 0}, "on_each_pair's_order": {"agree": 58, "disagree": 0, "too_close_to_tell": 33}, "mean_difference": 2.36, "mean_absolute_difference_as_percent_of_the_mean_size": 3.5, "mean_absolute_difference_in_changes_between_members_as_percent_of_their_mean_size": 25.0}, "r²SCAN-D4 against ωB97M-V": {"on_each_member's_sign": {"agree": 14, "disagree": 0}, "on_each_pair's_order": {"agree": 56, "disagree": 0, "too_close_to_tell": 35}, "mean_difference": -56.1, "mean_absolute_difference_as_percent_of_the_mean_size": 66.2, "mean_absolute_difference_in_changes_between_members_as_percent_of_their_mean_size": 24.0}}}]}